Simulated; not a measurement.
{"series": "Core-level shifts of the host's atoms around an interstitial guest next to an interstitial O in 4H-SiC", "what_changes": "the guest and the charge, and with them at times the shape or the kind of site", "about": "These values are gathered from the members' own records, and the series may have further members that aren't given here. A pair of members is compared in the methods that have both. The methods disagree on it if two put it in opposite orders, each by more than any stated margin, and it's otherwise too close to tell if one is within that margin. Signs are counted likewise. A percentage is null where the mean size is within the margin. Agreement between methods doesn't show that they're right.", "quantities": [{"quantity": "the C 1s shift of any C that is bonded to H, or else of the defect's own C, or else of the one whose bonds it changes most, or if our count of bonds finds none, of the one within 5.5 Å that has the largest initial-state shift, against its own site in the perfect crystal (or, if it's on none, the mean of the sites), in eV", "methods_and_checks": ["Each is a ΔSCF shift in VASP, with a whole core hole, on r²SCAN's structure in a cell of 160 sites, and is positive for a higher binding energy. A small v is a vacancy. This method missed its lab check: r²SCAN's shifts of hosts' atoms were a mean 56% off those measured for the same bonds at surfaces, at interfaces and in films, mostly too large at charged defects and too small at neutral ones, and its shifts of guests were 89% off. That of Si–H in silicon had the wrong sign, and no metal's line was checked."], "members": [{"member": "F_i–O_i(+1)", "note": "The C is on or near a site of its own, 1.4 Å from the nearest part of the defect, and has 1 O at 1.40 Å, 1 F at 1.46 Å and 2 Si at 1.87 Å. The site of C that holds C and O is of kind 1 of 2, which has 4 Si at 1.88 to 1.90 Å in the perfect crystal.", "r²SCAN": 4.86, "HSE06": 4.98, "PBEsol": 4.59}, {"member": "N_i–O_i(-1)", "note": "The C is on or near a site of its own, 1.4 Å from the nearest part of the defect, and has 1 N at 1.42 Å, 1 O at 1.44 Å and 2 Si at 1.83 Å. The site of C that holds C and N is of kind 1 of 2, which has 4 Si at 1.88 to 1.90 Å in the perfect crystal. Another C's initial-state shift in r²SCAN is the other way, -0.97 eV against this one's +1.32.", "r²SCAN": 1.74, "HSE06": 1.71, "PBEsol": 1.69}, {"member": "O_i–O_i(0)", "note": "The C is on or near a site of its own, 1.4 Å from the nearest part of the defect, and has 2 O at 1.40 to 1.42 Å and 2 Si at 1.85 Å. The site of C that holds C and O is of kind 1 of 2, which has 4 Si at 1.88 to 1.90 Å in the perfect crystal.", "r²SCAN": 3.24, "HSE06": 3.23, "PBEsol": 3.09}], "agreement": {"margin": 0.1, "all methods": {"on_each_member's_sign": {"agree": 3, "disagree": 0}, "on_each_pair's_order": {"agree": 3, "disagree": 0}}, "HSE06 against r²SCAN": {"on_each_member's_sign": {"agree": 3, "disagree": 0}, "on_each_pair's_order": {"agree": 3, "disagree": 0}, "mean_difference": 0.0267, "mean_absolute_difference_as_percent_of_the_mean_size": 1.6, "mean_absolute_difference_in_changes_between_members_as_percent_of_their_mean_size": 4.8}, "PBEsol against r²SCAN": {"on_each_member's_sign": {"agree": 3, "disagree": 0}, "on_each_pair's_order": {"agree": 3, "disagree": 0}, "mean_difference": -0.157, "mean_absolute_difference_as_percent_of_the_mean_size": 4.8, "mean_absolute_difference_in_changes_between_members_as_percent_of_their_mean_size": 7.1}}}, {"quantity": "the Si 2p shift of the defect's own Si, or else of the one whose bonds it changes most, or if our count of bonds finds none, of the one within 5.5 Å that has the largest initial-state shift, against its own site in the perfect crystal (or, if it's on none, the mean of the sites), in eV", "methods_and_checks": ["Each is a ΔSCF shift in VASP, with a whole core hole, on r²SCAN's structure in a cell of 160 sites, and is positive for a higher binding energy. A small v is a vacancy. This method missed its lab check: r²SCAN's shifts of hosts' atoms were a mean 56% off those measured for the same bonds at surfaces, at interfaces and in films, mostly too large at charged defects and too small at neutral ones, and its shifts of guests were 89% off. That of Si–H in silicon had the wrong sign, and no metal's line was checked. In our tests on a few gas molecules, the frozen core of this PAW file for Si made Si 2p shifts about 10% larger than all-electron ΔSCF's in PySCF with bonds to F or Cl, and about 20% with bonds to O."], "members": [{"member": "F_i–O_i(-1)", "note": "The Si is on or near a site of its own, 1.6 Å from the nearest part of the defect, and has 1 O at 1.63 Å, 1 F at 1.86 Å and 3 C at 1.89 to 1.91 Å. The site of C that holds C and O is of kind 1 of 2, which has 4 Si at 1.88 to 1.90 Å in the perfect crystal.", "HSE06": -0.04}, {"member": "N_i–O_i(+1)", "note": "The Si is on or near a site of its own, 1.6 Å from the nearest part of the defect, and has 1 N at 1.63 Å, 1 O at 1.73 Å and 2 C at 1.78 Å. The site of C that holds C and O is of kind 2 of 2, which has 4 Si at 1.89 Å in the perfect crystal.", "r²SCAN": 0.93, "HSE06": 0.94, "PBEsol": 0.86}, {"member": "O_i–O_i(-2)", "note": "The Si is on or near a site of its own, 1.6 Å from the nearest part of the defect, and has 2 O at 1.63 to 1.77 Å and 3 C at 1.88 to 2.00 Å.", "r²SCAN": -0.65, "HSE06": -0.68, "PBEsol": -0.66}]}]}